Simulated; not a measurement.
{"property": "binding of a point defect to a dislocation", "host": "Ru", "host_structure": "hcp", "dislocation": "prismatic ⟨a⟩ edge dislocation", "burgers_vector": "1/3⟨11-20⟩, 2.69 Å long", "line": "[0001]", "glide_plane": "{1-100}", "defect": "Si in place of Ru", "series": ["Substitutes for Ru, and its vacancy, at the prismatic ⟨a⟩ edge dislocation in Ru, by defect", "Si in place of Ru at the dislocations of Ru, by dislocation", "Substitutional Si at the prismatic ⟨a⟩ edge dislocation in hcp elements, by host"], "definition": "The defect's energy in the perfect crystal less that at its best place found at the core, each over the same cell without it, so that a positive value means attraction. The defect is defined by the atoms added and removed, and may take any shape.", "cell": "A periodic cell of 648 atoms, 8.5 Å long along the line, has two straight dislocations of opposite sign. Each lies 21 Å from the nearest other, and the cell was strained to cancel its mean normal stresses across the line, which leaves shear stresses of up to 0.3 GPa. Like dislocations repeat every 37 Å on a glide plane, which makes a split or spread core narrower than a lone one. One dislocation takes the defect.", "method": "Plane-wave PAW DFT in our DFT code, at 0 K, with no vibrations or spin–orbit coupling. Every run has a cutoff of 330 eV (the middle of its fade, and below the program's default for many elements), with our DFT code's larger frozen core for Ru, and Gaussian smearing of 0.25 eV. PBEsol relaxed the structures, at its own lattice. The values in r²SCAN and RPBE are single points on those, scaled to each one's own volume. Each supercell's energy follows our DFT code's search for lower electronic states, magnetic ones included. The reference is a perfect supercell of 256 atoms with the same length along the line. Forces are under 0.02 eV/Å, with the atoms over 11 Å across the line from the defect held, on a 1×1×2 k-mesh that is shifted by a quarter step. Half-shifted meshes of 2×2×7 and 3×3×7 in the two cells, run from the same moments with no new search, change PBEsol's binding by +0.00 eV, which is added to each method's value. They also decide between places within 0.08 eV.", "search": "At the core the learned potential PET-MAD made 47 relaxations, from unlike sites and from random leaps. DFT relaxed 6 structures: the lowest of those and some sites picked for their strain or bonding. The perfect crystal was searched likewise, with 1 in DFT.", "known_errors": "This kind of calculation narrowly missed its check against measurements. r²SCAN gave 9 of 13 bindings within a factor of 1.5 (median error 18%), while H in Al, N in Fe, O in Ta and Ag in Al were 36 to 70% too weak. Differences between like cases had 13 of 16 signs right, but a median error of 53%, where 50% was allowed. That covers only the hosts Al, Fe, Ni, Cu, Ag, Ta and W. In a test with embedded-atom potentials, this cell bound a vacancy 27% more strongly in Mg and 57% more strongly in Zr than a cell over twice as wide. In 5 DFT repeats, a line at least half as long again changed the binding by 0.015 eV (3%) on average. In 11 random cases, a search twice as wide and from another seed changed none by over 0.03 eV (3%). On nine bindings in Al, Cu, Mo and W, eight of them in smaller cells, r²SCAN in VASP differed by 0.012 eV (2%) on average, and by at most 0.035 eV (9%). On 27 in Al, Nb and Ta it differed by 0.029 eV (4%) on average, and most for Fe, whose moments differed too: by 0.12 eV (14%) in Ta, and by 0.23 eV in Nb, where our DFT code found no binding. In 58 tests of r²SCAN, PBEsol and RPBE on small cells, these settings gave forces within 0.5% of those at 600 eV with the default cores.", "binding_energy_eV": {"PBEsol": 1.53, "r²SCAN": 1.49, "RPBE": 1.42}, "agreement": "All find attraction. They span 0.11 eV, or 7% of their mean size.", "by_place": {"about": "PBEsol's binding at each unlike place that it relaxed, on the relaxations' mesh, plus the finer meshes' change of the best place's binding. So the other rows can be 0.1 eV off.", "columns": ["x from the core's middle (Å)", "y", "the clean site's volume (% over the crystal's)", "nearest atoms", "binding (eV)"], "rows": [[0.4, -0.6, 3.6, "9 Ru at 2.34–2.61 Å", 1.53], [0.5, 2.2, 11.1, "9 Ru at 2.34–2.87 Å", 1.21], [-1.0, 1.3, 21.2, "11 Ru at 2.50–3.06 Å", 0.71], [0.5, -3.7, -5.0, "12 Ru at 2.54–2.71 Å", 0.34], [16.1, 0.2, 0.0, "12 Ru at 2.63–2.71 Å", 0.02, "between the dislocations"]]}, "structures_in_PBEsol": {"about": "Of the main states. Atoms are given in Å from the guest, with z along the line, and at the core y normal to {1-100}. The crystal's nearest neighbours are 2.66 Å apart. A Löwdin charge depends on its basis, and suits only a comparison of the two places.", "clean_core": {"atoms_unlike_the_crystal's_by_common_neighbour_analysis_in_4.25_ang_of_line": {"bcc": 1, "other": 9}}, "at_the_core": {"ang_from_the_core's_middle": 0.7, "side": "the extra half-plane's (compressed)", "clean_site's_Voronoi_volume_percent_over_the_crystal's": 3.6, "nearest_atoms": "9 Ru at 2.34–2.61 Å", "ang_off_its_site": 0.2, "host_atoms_that_moved_over_0.3_bonds": 0, "Lowdin_charge_e": -0.22, "moment_added_to_the_cell_muB": 0.0, "atoms": ["Si 0.00 0.00 0.00", "Ru -2.33 0.19 0.00", "Ru 2.35 0.24 0.00", "Ru 0.20 2.43 0.00", "Ru 1.24 -0.73 -2.16", "Ru 1.24 -0.73 2.17", "Ru -1.22 -0.77 -2.16", "Ru -1.21 -0.77 2.17", "Ru 1.29 -2.26 0.00", "Ru -1.24 -2.30 0.00", "Ru -1.59 1.80 -2.15", "Ru -1.60 1.80 2.15", "Ru 1.89 1.79 -2.14", "Ru 1.89 1.79 2.14", "Ru 0.03 -3.07 -2.13", "Ru 0.03 -3.07 2.13"]}, "in_the_perfect_crystal": {"nearest_atoms": "12 Ru at 2.63–2.70 Å", "ang_off_its_site": 0.0, "host_atoms_that_moved_over_0.3_bonds": 0, "Lowdin_charge_e": -0.27, "moment_added_to_the_cell_muB": 0.0, "atoms": ["Si 0.00 0.00 0.00", "Ru -1.33 -0.77 -2.13", "Ru -1.33 -0.77 2.13", "Ru 1.34 -0.77 2.13", "Ru 0.00 1.55 2.13", "Ru 1.34 -0.77 -2.13", "Ru 0.00 1.55 -2.13", "Ru 2.70 0.01 0.00", "Ru 1.36 2.33 0.00", "Ru 1.34 -2.34 0.00", "Ru -1.36 2.33 0.00", "Ru -2.70 0.01 0.00", "Ru -1.34 -2.34 0.00", "Ru -2.69 1.56 2.13", "Ru 0.00 -3.11 2.13", "Ru -2.69 1.56 -2.13", "Ru 0.00 -3.11 -2.13", "Ru 2.69 1.56 -2.13", "Ru 2.70 1.56 2.13"]}}, "run_times": ["PBEsol relaxation of the host alone in the dipole's cell, with a search for lower electronic states, in our DFT code (648 atoms): 195 s on one H200.", "a search of a defect's sites and shapes, with the learned potential PET-MAD, 2 runs (256 to 648 atoms): 112 to 158 s each on 16 vCPUs (AMD EPYC, Intel Xeon).", "PBEsol relaxation of the defect in the dipole's cell, with a search for lower electronic states, in our DFT code, 6 runs (648 atoms): 146 to 165 s each on one H200.", "PBEsol single point of the host alone in the dipole's cell, on a finer mesh, in our DFT code (648 atoms): 81 s on one H200.", "PBEsol single point of the defect in the dipole's cell, on a finer mesh, in our DFT code (648 atoms): 88 s on one H200.", "r²SCAN single point of the defect in the dipole's cell, with a search for lower electronic states, in our DFT code (648 atoms): 269 s on one H200.", "r²SCAN single point of the host alone in the dipole's cell, with a search for lower electronic states, in our DFT code (648 atoms): 259 s on one H200.", "RPBE single point of the defect in the dipole's cell, with a search for lower electronic states, in our DFT code (648 atoms): 132 s on one H200.", "RPBE single point of the host alone in the dipole's cell, with a search for lower electronic states, in our DFT code (648 atoms): 136 s on one H200.", "PBEsol relaxation of the host alone in the perfect supercell, with a search for lower electronic states, in our DFT code (256 atoms): 602 s on 16 vCPUs (AMD EPYC).", "PBEsol relaxation of the defect in the perfect supercell, with a search for lower electronic states, in our DFT code (256 atoms): 585 s on 16 vCPUs (AMD EPYC).", "PBEsol single point of the host alone in the perfect supercell, on a finer mesh, in our DFT code (256 atoms): 25 s on one H200.", "PBEsol single point of the defect in the perfect supercell, on a finer mesh, in our DFT code (256 atoms): 25 s on one H200.", "r²SCAN single point of the defect in the perfect supercell, with a search for lower electronic states, in our DFT code (256 atoms): 966 s on 16 vCPUs (AMD EPYC).", "r²SCAN single point of the host alone in the perfect supercell, with a search for lower electronic states, in our DFT code (256 atoms): 907 s on 16 vCPUs (AMD EPYC).", "RPBE single point of the defect in the perfect supercell, with a search for lower electronic states, in our DFT code (256 atoms): 603 s on 16 vCPUs (AMD EPYC).", "RPBE single point of the host alone in the perfect supercell, with a search for lower electronic states, in our DFT code (256 atoms): 582 s on 16 vCPUs (AMD EPYC)."]}